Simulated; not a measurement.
{"series": "Core-level shifts of B in diamond", "what_changes": "its site, its partner and the charge", "about": "These values are gathered from the members' own records, and the series may have further members that aren't given here. A pair of members is compared in the methods that have both. The methods disagree on it if two put it in opposite orders, each by more than any stated margin, and it's otherwise too close to tell if one is within that margin. Signs are counted likewise. A percentage is null where the mean size is within the margin. Agreement between methods doesn't show that they're right.", "quantities": [{"quantity": "its B 1s shift, against the line of B_C(-1) in the same crystal, in eV", "methods_and_checks": ["Each is a ΔSCF shift in VASP, with a whole core hole, on r²SCAN's structure in a cell of 216 sites, and is positive for a higher binding energy. A small v is a vacancy. This method missed its lab check: r²SCAN's shifts of hosts' atoms were a mean 56% off those measured for the same bonds at surfaces, at interfaces and in films, mostly too large at charged defects and too small at neutral ones, and its shifts of guests were 89% off. That of Si–H in silicon had the wrong sign, and no metal's line was checked. In our test on one pair of gas molecules, the frozen core of this PAW file for B made the B 1s shift 7% larger than all-electron ΔSCF's in PySCF. With one k-point, atoms that should be alike beside a deep defect in silicon can differ in their places and shifts, and the most shifted of them is the one given. This host has shown the same error."], "members": [{"member": "As_C–B_C(0)", "note": "The B has 3 C at 1.55 Å and 1 As at 1.78 Å.", "r²SCAN": 1.06, "HSE06": 1.08, "PBEsol": 1.11}, {"member": "B_C–Be_C(-1)", "note": "The B has 3 C at 1.53 Å and 1 Be at 2.02 Å. With the hole the far atoms feel only part of the charge that they do of a hole in the perfect crystal (59% in r²SCAN and 63% in PBEsol). So some charge may have fallen towards that hole, or another final state may lie close by, and this shift is less sure.", "r²SCAN": 1.49, "HSE06": 1.86, "PBEsol": 1.39}, {"member": "B_C–H_i(0)", "note": "The B has 1 H at 1.19 Å and 4 C at 1.53 to 1.87 Å.", "r²SCAN": 2.75, "HSE06": 2.82, "PBEsol": 2.72}, {"member": "B_C–N_C(0)", "note": "The B has 3 C at 1.57 Å and 1 N at 1.60 Å.", "r²SCAN": 2.22, "HSE06": 2.27, "PBEsol": 2.17}, {"member": "B_C–O_C(+1)", "note": "The B has 3 C at 1.55 Å and 1 O at 1.69 Å.", "r²SCAN": 3.87, "HSE06": 3.99, "PBEsol": 3.8}, {"member": "B_C–S_C(+1)", "note": "The B has 3 C at 1.56 Å and 1 S at 1.72 Å.", "r²SCAN": 3.09, "HSE06": 3.15, "PBEsol": 3.1}, {"member": "B_C–S_C(-1)", "note": "The B has 3 C at 1.55 to 1.57 Å and 1 S at 1.75 Å.", "r²SCAN": 0.79, "HSE06": 0.76, "PBEsol": 0.8}, {"member": "B_C–v_C(+1)", "note": "The B has 3 C at 1.54 Å. With the hole the far atoms feel only part of the charge that they do of a hole in the perfect crystal (67% in r²SCAN and 68% in PBEsol). So some charge may have fallen towards that hole, or another final state may lie close by, and this shift is less sure.", "r²SCAN": 3.15, "HSE06": 3.41, "PBEsol": 3.08}, {"member": "B_i(+1)", "note": "The B has 3 C at 1.32 to 1.46 Å. With the hole the far atoms feel only part of the charge that they do of a hole in the perfect crystal (73% in PBEsol). So some charge may have fallen towards that hole, or another final state may lie close by, and this shift is less sure.", "r²SCAN": 3.8, "HSE06": 3.97, "PBEsol": 3.61}], "agreement": {"margin": 0.1, "all methods": {"on_each_member's_sign": {"agree": 9, "disagree": 0}, "on_each_pair's_order": {"agree": 34, "disagree": 0, "too_close_to_tell": 2}}, "HSE06 against r²SCAN": {"on_each_member's_sign": {"agree": 9, "disagree": 0}, "on_each_pair's_order": {"agree": 34, "disagree": 0, "too_close_to_tell": 2}, "mean_difference": 0.121, "mean_absolute_difference_as_percent_of_the_mean_size": 5.2, "mean_absolute_difference_in_changes_between_members_as_percent_of_their_mean_size": 10.6}, "PBEsol against r²SCAN": {"on_each_member's_sign": {"agree": 9, "disagree": 0}, "on_each_pair's_order": {"agree": 34, "disagree": 0, "too_close_to_tell": 2}, "mean_difference": -0.0489, "mean_absolute_difference_as_percent_of_the_mean_size": 2.6, "mean_absolute_difference_in_changes_between_members_as_percent_of_their_mean_size": 6.0}}}]}